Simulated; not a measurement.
{"property": "nucleation of a metal on a surface: a small cluster", "metal": "Ir", "atoms": 2, "substrate": "Si(100)-(2×1), with one NH₂ and one H on each dimer, and every NH₂ on the same side of the row", "series": ["Ir clusters on Si(100)-(2×1), with one NH₂ and one H on each dimer, and every NH₂ on the same side of the row, by the number of atoms", "Clusters of 2 atoms on Si(100)-(2×1), with one NH₂ and one H on each dimer, and every NH₂ on the same side of the row, by the metal", "Clusters of 2 Ir atoms, by the substrate"], "slab": "The slab was cut from the bulk crystal, with 7 atomic layers and an H-capped back. The lowest 2 layers and their H are held. The top's arrangement is the lowest in DFT of several that annealing with the learned potential PET-MAD-S proposed. Its cell has 88 atoms.", "method": "Plane-wave PAW DFT, with a dipole correction, a 2×2 k-mesh shifted off Γ and 0.03 eV of Gaussian smearing, from which the energies are extrapolated to none. r²SCAN+rVV10 (cutoff 570 eV) chose the structures. PBEsol (510 eV) and rev-vdW-DF2 (510 eV) relaxed those again wherever they give a value, with no wider search. All are on r²SCAN+rVV10's lattice. HSE06+D3(BJ) (510 eV) gives single points on r²SCAN+rVV10's structures. In the DFT code each final energy had a search for lower electronic states with collinear spins, which doesn't try every magnetic order. There is no spin–orbit, zero-point or thermal term, and no vibrations were calculated. The free atom is in each method's lowest state, which needn't be the real atom's.", "search": "The learned potentials PET-MAD-S v1.6.0 and PET-OMat-S v1.0.0 (with D3) and a third one relaxed 430 random, grown and altered starts, and any that split or came within 4.3 Å of its periodic image was dropped. r²SCAN+rVV10 at 450 eV on a 1×1 k-mesh shifted off Γ began to relax 8 of their low structures, and went on with 2, of which 1 had the full settings. A potential also chose some of the relaxations' steps, but every structure here ends on DFT's own forces (at most 0.06 eV/Å, or 0.08 in the other relaxed methods).", "definitions": "On the learned potentials most of this metal's clusters break bonds of this surface, so flat and heaped ones aren't compared. The energies are of the lowest structure that was met by relaxing clusters onto the surface, and include any reaction, so the binding against free atoms is only a lower bound. A positive binding is a gain.", "known_errors": "This method missed our own marks against measurements. In r²SCAN+rVV10, dimers' binding on metals had a median error of 47% (0.09 eV; always guessing the measured median gives 34%), too strong in 6 of 14, with the right sign in 10 of 11 changes over 0.1 eV. Lone atoms' binding, nearly all on metals, had a median error of 26% (0.53 eV; always guessing the measured median gives 15%), too strong in 21 of 26, with the right sign in 48 of 62 changes over 0.1 eV. Whether the flat cluster of six is the lower gave the observed wetting in 50 of 59 pairs, and wrongly said 'wets' in 9 and 'does not wet' in 0, while guessing that metals alone are wetted gets 50. No nitride, silica or passivated face was among these. A search of twice the effort from another seed, on 5 random pairs of this sort, ended over 0.1 eV lower for 3 of 10 structures and as much higher for 1 (by at most 0.6 eV, or 4% of that one's binding against free atoms).", "doubts": ["Some of these results are doubtful; see the notes after them."], "energies_eV": {"energy per atom over the bulk metal": {"r²SCAN+rVV10": 1.26, "PBEsol": 1.07, "rev-vdW-DF2": 1.27}, "binding per atom, against free atoms": {"r²SCAN+rVV10": 6.32, "PBEsol": 7.31, "rev-vdW-DF2": 6.44, "HSE06+D3(BJ)": 5.96}}, "structures_in_r²SCAN+rVV10": {"surface_cell_ang": [[10.87, 0.0], [0.0, 10.87]], "lowest": {"shape": "a line", "distances_between_neighbours_ang": [2.71], "each_atom's_nearest_in_the_slab_ang": ["Si 2.36, Si 2.44, Si 2.46, Si 2.51, Si 2.51, Si 2.52", "Si 2.21, N 2.26, Si 2.33, Si 2.42"], "heights_over_the_clean_slab's_highest_atom_but_H_ang": [-1.89, -1.28], "slab_bonds_parted": {"Si–Si": 3}, "largest_move_of_a_slab_atom_but_H_ang": 1.54, "atoms'_Hirshfeld_moments_muB": [0.0, 0.0], "moment_of_the_cell_muB": 0.0, "highest_filled_and_lowest_empty_level_on_the_mesh_from_the_vacuum_eV": [-3.91, -3.05], "binding_within_the_cluster_lifted_off_and_frozen_eV": 2.78, "binding_of_that_frozen_cluster_to_the_slab_eV": 9.85, "distance_to_its_periodic_image_ang": 8.9, "atoms_from_its_middle_ang": ["Ir 1.08 0.76 -0.30", "Ir -1.08 -0.76 0.30"], "nearest_slab_atoms_ang": ["Si -1.08 1.38 0.81", "N -2.90 -1.68 1.29", "Si -2.60 -0.73 -1.46", "Si 1.41 0.61 -2.64", "Si 1.13 -1.74 0.13", "Si 1.82 3.06 0.06", "Si -0.30 2.74 -0.81", "Si 3.56 1.00 -0.03", "Si 2.78 -0.81 -1.29", "H -3.49 -0.91 1.59", "H -2.69 -2.27 2.09", "Si -3.40 -2.53 -0.26", "Si -0.01 -3.31 -1.29", "Si -1.26 -2.03 -2.83"]}}, "states_in_HSE06+D3(BJ)": {"lowest": {"moment_of_the_cell_muB": 0.0, "highest_filled_and_lowest_empty_level_on_the_mesh_from_the_vacuum_eV": [-4.19, -2.92]}, "clean slab": {"band_edges_from_the_vacuum_on_a_2x2_mesh_through_Gamma_eV": [-4.75, -3.05]}}, "lone_adatom": {"in_r²SCAN+rVV10": {"each_atom's_nearest_in_the_slab_ang": ["Si 2.34, Si 2.42, Si 2.44, Si 2.44, Si 2.44, Si 2.45"], "heights_over_the_clean_slab's_highest_atom_but_H_ang": [-1.98], "slab_bonds_parted": {"Si–Si": 3}, "largest_move_of_a_slab_atom_but_H_ang": 0.96, "bader_charge_e": -1.88, "atoms'_Hirshfeld_moments_muB": [0.3], "moment_of_the_cell_muB": 1.0, "highest_filled_and_lowest_empty_level_on_the_mesh_from_the_vacuum_eV": [-4.03, -3.66]}}, "free_atom's_unpaired_electrons": {"r²SCAN+rVV10": 3.0, "PBEsol": 3.0, "rev-vdW-DF2": 3.0, "HSE06+D3(BJ)": 3.0}, "bulk_metal_cohesive_energy_eV": {"r²SCAN+rVV10": 7.58, "PBEsol": 8.38, "rev-vdW-DF2": 7.71}, "clean_slab_in_r²SCAN+rVV10": {"band_edges_from_the_vacuum_on_a_2x2_mesh_through_Gamma_eV": [-4.46, -3.2]}, "notes_on_the_results": {"doubts": ["The lone adatom lies 2.0 Å below the slab's highest atom but H, and so in the surface or a hollow of it.", "An atom of the lowest cluster lies 1.9 Å below the slab's highest atom but H, and so in the surface or a hollow of it.", "Where a surface reacts, a wider search often finds a lower lone adatom, and this one has had none. So no binding of a lone adatom, or against one, is given.", "On the learned potentials, bonds of the slab parted under 100% of the clusters of four that were let down on it. Such structures are many, so a lower one may well have been missed, for the lone adatom too."]}, "run_times": ["relaxations with a learned potential, and not DFT, 3 runs (89 to 90 atoms): 5 to 13 s each on one shared H100.", "search for a cluster's structures on the learned potential PET-MAD-S v1.6.0, 2 runs (89 to 90 atoms): 690 to 1,125 s each on 8 vCPUs (AMD EPYC, Intel Xeon).", "search for a cluster's structures on the learned potential PET-OMat-S v1.0.0, 2 runs (89 to 90 atoms): 539 to 889 s each on 8 vCPUs (AMD EPYC, Intel Xeon).", "r²SCAN+rVV10 points of a first look at a cluster, in the DFT code, 10 runs (89 to 90 atoms): 104 to 199 s each on 8 vCPUs (AMD EPYC, AMD EPYC 9755, Intel Xeon).", "r²SCAN+rVV10 points of a first look at a cluster (first steps chosen on PET-MAD-S v1.6.0, corrected to them), in the DFT code, 3 runs (89 to 90 atoms): 171 to 246 s each on 8 vCPUs (AMD EPYC 9755, Intel Xeon).", "r²SCAN+rVV10 points of a first look at a cluster (first steps chosen on PET-OMat-S v1.0.0, corrected to them), in the DFT code, 3 runs (89 to 90 atoms): 174 to 214 s each on 8 vCPUs (AMD EPYC 9755).", "r²SCAN+rVV10 points that relax a cluster, in the DFT code, 2 runs (90 atoms): 33 to 62 s each on 8 vCPUs (AMD EPYC 9755, Intel Xeon).", "r²SCAN+rVV10 points that relax a cluster, with the search for lower states, in the DFT code (90 atoms): 443 s on 16 vCPUs (Intel Xeon).", "PBEsol points that relax a cluster, with the search for lower states, in the DFT code (90 atoms): 75 s on 16 vCPUs (AMD EPYC).", "rev-vdW-DF2 points that relax a cluster, with the search for lower states, in the DFT code (90 atoms): 90 s on 16 vCPUs (AMD EPYC).", "HSE06+D3(BJ) single point of a cluster on its slab, with the search for lower states, in the DFT code, 2 runs (89 to 90 atoms): 776 to 1,110 s each on 32 vCPUs (AMD EPYC 9755, Intel Xeon).", "r²SCAN+rVV10 single points of a cluster lifted off its slab, with the search for lower states, in the DFT code (2 atoms): 564 s on 8 vCPUs (AMD EPYC 9755).", "r²SCAN+rVV10 relaxation of a clean slab (88 atoms): 155 s on 16 vCPUs (Intel Xeon 6975P-C).", "test of whether clusters break a slab's bonds, on the learned potential PET-MAD-S v1.6.0 (92 atoms): 400 s on 4 vCPUs (AMD EPYC).", "test of whether clusters break a slab's bonds, on the learned potential PET-OMat-S v1.0.0 (92 atoms): 329 s on 4 vCPUs (AMD EPYC).", "drawing of a cluster's random starts, 5 runs (89 to 91 atoms): 3 to 5 s each on 4 vCPUs (AMD EPYC).", "r²SCAN+rVV10 points that relax a cluster (first steps chosen on PET-MAD-S v1.6.0, corrected to them), in the DFT code, 2 runs (89 atoms): 94 to 135 s each on 8 vCPUs (Intel Xeon).", "r²SCAN+rVV10 points that relax a cluster (first steps chosen on PET-OMat-S v1.0.0, corrected to them), in the DFT code (89 atoms): 180 s on 8 vCPUs (Intel Xeon).", "r²SCAN+rVV10 points that relax a cluster, with the search for lower states (first steps chosen on PET-MAD-S v1.6.0, corrected to them), in the DFT code (89 atoms): 556 s on 16 vCPUs (Intel Xeon).", "PBEsol relaxation of a clean slab, 2 runs (88 atoms): 48 to 121 s each on 16 vCPUs (AMD EPYC 9755, Intel Xeon).", "PBEsol points that relax a cluster, with the search for lower states (first steps chosen on PET-MAD-S v1.6.0, corrected to them), in the DFT code (89 atoms): 141 s on 16 vCPUs (AMD EPYC).", "rev-vdW-DF2 relaxation of a clean slab, 2 runs (88 atoms): 74 to 239 s each on 16 vCPUs (AMD EPYC, AMD EPYC 9755).", "rev-vdW-DF2 points that relax a cluster, with the search for lower states (first steps chosen on PET-MAD-S v1.6.0, corrected to them), in the DFT code (89 atoms): 128 s on 16 vCPUs (AMD EPYC 9R45).", "r²SCAN+rVV10 single point of a clean slab, with the search for lower states, in the DFT code (88 atoms): 145 s on 16 vCPUs (Intel Xeon 6975P-C).", "r²SCAN+rVV10 states of a free atom in the DFT code (1 atoms): 242 s on 8 vCPUs (AMD EPYC).", "r²SCAN+rVV10 relaxation of a bulk metal in the DFT code (1 atoms): 12 s on 8 vCPUs (AMD EPYC).", "r²SCAN+rVV10 single point of a clean slab, for its band edges, in the DFT code (88 atoms): 7 s on 32 vCPUs (AMD EPYC).", "PBEsol single point of a clean slab, with the search for lower states, in the DFT code (88 atoms): 71 s on 16 vCPUs (Intel Xeon).", "PBEsol states of a free atom in the DFT code (1 atoms): 33 s on 8 vCPUs (AMD EPYC).", "PBEsol relaxation of a bulk metal in the DFT code (1 atoms): 8 s on 8 vCPUs (AMD EPYC).", "rev-vdW-DF2 single point of a clean slab, with the search for lower states, in the DFT code (88 atoms): 260 s on 16 vCPUs (Intel Xeon).", "rev-vdW-DF2 states of a free atom in the DFT code (1 atoms): 81 s on 8 vCPUs (AMD EPYC).", "rev-vdW-DF2 relaxation of a bulk metal in the DFT code (1 atoms): 10 s on 8 vCPUs (AMD EPYC).", "HSE06+D3(BJ) single point of a clean slab, with the search for lower states, in the DFT code (88 atoms): 772 s on 32 vCPUs (AMD EPYC 9755).", "HSE06+D3(BJ) states of a free atom in the DFT code (1 atoms): 86 s on 8 vCPUs (AMD EPYC).", "HSE06+D3(BJ) single point of a clean slab, for its band edges, in the DFT code (88 atoms): 43 s on 32 vCPUs (AMD EPYC 9755)."]}